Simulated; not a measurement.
{"formula": "La2MoC2", "space_group": "P4_2/mnm", "property": "orbital make-up of the electronic states", "method": {"name": "r²SCAN, with Löwdin's projections of the states", "program": "our DFT code", "known_error": "In our tests on 61 crystals, our DFT code and VASP agreed within 0.05 eV on a centre and 1 point on a share nine times in ten, but another choice of orbitals often changes a share by 10 to 60% of itself, and typically moves a centre by 0.1 eV, or by 0.3 for an early metal's d and 0.7 for a metal's p."}, "notes": ["Our DFT code projects the states on free atoms' orbitals, made orthogonal by Löwdin's method, and our own script averages over energy, so counts and shares are approximate.", "A shell's centre is the mean energy of the middle 80% of its filled states, over all its element's atoms, and its marks are the means around their 10% and 90% points. Its count includes its share of the bonds, so a formally empty shell has one too.", "Energies are from the Fermi level, and states are counted down to −12 eV, or −17 for La 5d, Mo 4d and C 2p. A shell may have gaps between its marks, so its centre is a mean and needn't be a level. Weight in a distant band can pull a mark far out, and the centre too.", "Densities of states are of both spins, and are converged to about 5%, except beside narrow peaks and in dips. Those at the Fermi level are averaged over about 0.1 eV, so beside a steep edge they take in its tail.", "The rest of the states lies in shells that aren't named, such as most elements' outer s, or in no orbital, as between the atoms. Most metals' empty p shells aren't projected on, so their neighbours' counts and shares take in part of that weight.", "The d shell of La is wide enough to take in part of the neighbours' states, so its weight in the filled states and at the Fermi level can be too high.", "The f shell of La is empty in the free atom, so its count is mixed in from other states, and its weight in the filled states and at the Fermi level depends much on the projection."], "structure": {"cell": {"a": 5.834, "c": 10.709}, "sites": [["La", "8j", 0.1933, 0.1933, 0.3447], ["Mo", "4f", 0.1756, 0.1756, 0], ["C", "4c", 0, 0.5, 0], ["C", "4e", 0, 0, 0.138]], "relaxed_in": "r²SCAN", "starting_structure": "a guess, made by putting other elements into another crystal's structure, and relaxing or resizing it with learned potentials"}, "values": {"filled_shells": {"La 5d": {"electrons_per_atom": 2.2, "centre_eV": null, "lower_mark_eV": null, "upper_mark_eV": -0.5}, "La 4f": {"electrons_per_atom": 0.2, "centre_eV": -1.85, "lower_mark_eV": -6.0, "upper_mark_eV": -0.2}, "Mo 4d": {"electrons_per_atom": 4.9, "centre_eV": -2.96, "lower_mark_eV": null, "upper_mark_eV": -0.6}, "C 2p": {"electrons_per_atom": 3.1, "centre_eV": -3.09, "lower_mark_eV": -4.5, "upper_mark_eV": -1.6}}, "states_at_the_fermi_level_per_eV_per_atom": 0.49, "mean_states_per_eV_per_atom_in_ranges_from_the_fermi_level": {"−1.5 to 0 eV": 0.49, "−0.3 to 0 eV": 0.48, "0 to 0.3 eV": 0.47, "0 to 1.5 eV": 0.61}, "shares_at_the_fermi_level_percent": {"Mo 4d": 35, "La 5d": 35, "C 2p": 13, "La 4f": 8, "the rest": 9}, "states_at_the_fermi_level_per_eV_per_atom_of_its_element": {"La 5d": 0.42, "La 4f": 0.1, "Mo 4d": 0.84, "C 2p": 0.16}}, "ground_state": {"method": "r²SCAN", "program": "our DFT code", "energy_above_hull_meV_per_atom": 0, "magnetic_order": "none"}, "notes_on_the_results": {"notes": ["Part of La 5d lies far down, among the s bands, which pull its lower mark down to −8.4 eV, and can pull its centre too, which comes out at −2.56 eV, so neither is given as a value.", "Part of Mo 4d lies far down, among the s bands, which pull its lower mark down to −7.2 eV, so that isn't given as a value.", "Within 1.5 eV of the Fermi level the density of states, per eV and atom and averaged over about 0.1 eV, is highest (0.82) at the upper end of that range. Within 1.5 eV of the Fermi level it is lowest (0.30) at +0.45 eV."]}, "run_times": {"this_property": ["Our DFT code, r²SCAN single point with density of states (20 atoms, 144 k-points, 726-point k-mesh for the density of states): 56 s on 16 vCPUs (Intel Xeon)."]}}